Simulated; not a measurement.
{"formula": "CsBaP3", "space_group": "C2/m", "property": "band gap", "method": {"name": "HSE06, without phonons or spin–orbit coupling, but for the values that name the coupling", "program": "dft", "known_error": "In our tests on 150 semiconductors to which it gave 1 to 4 eV, HSE06 missed the measured gap by 0.3 eV on average, and was up to about 1 eV too narrow in ionic ones."}, "notes": ["HSE06's band edges were sought on its k-mesh, at points where the ground state's bands lie at or near their edges, and where its own levels pointed to a narrower gap. So a place that symmetry doesn't fix is usually taken from those bands, and is only rough.", "Coordinates of k are in the reciprocal axes of the conventional cell."], "values": {"band_gap_eV": 1.29, "gap_type": "indirect", "valence_top_at": "zone-boundary point k = (1, 0, −0.5)", "conduction_bottom_at": "Γ", "least_direct_gap_eV": 1.45, "least_direct_gap_at": "near k = (0, 0.72, 0.5)", "band_gap_with_spin_orbit_eV": 1.29}, "structure": {"cell": {"a": 9.476, "b": 8.407, "c": 9.191, "beta": 119.94}, "sites": [["Cs", "4g", 0, 0.2399, 0], ["Ba", "4i", 0.275, 0, 0.4902], ["P", "4i", 0.1769, 0, 0.7701], ["P", "8j", 0.037, 0.218, 0.6366]], "relaxed_in": "r²SCAN+rVV10", "starting_structure": "a guess, made by putting other elements into another crystal's structure, and relaxing or resizing it with learned potentials"}, "ground_state": {"method": "r²SCAN+rVV10", "program": "dft", "energy_above_hull_meV_per_atom": 33, "band_gap_eV": 0.89, "magnetic_order": "none"}, "notes_on_the_results": {"notes": ["Spin–orbit coupling doesn't change the gap in r²SCAN on this structure, and so is taken not to change HSE06's."]}, "run_times": {"this_property": ["HSE06 single point with band energies (10 atoms, 63 k-points, bands at 9 k-points): 48 s on 16 vCPUs (Intel Xeon).", "r²SCAN single point, 2 runs (10 atoms): 7 s (32 k-points) and 20 s (128 k-points) on 4 vCPUs (Intel Xeon).", "r²SCAN single point with band energies, 2 runs (10 atoms, 75 k-points): 7 s (bands at 53 k-points) and 12 s (bands at 133 k-points) on 16 vCPUs (Intel Xeon).", "r²SCAN+SOC single point with band energies (10 atoms, 63 k-points, with a search for the band edges over many further k-points): 22 s on 16 vCPUs (Intel Xeon).", "Together these used 26 vCPU-minutes.", "Of these, the runs added for a study of the band edges with spin–orbit coupling (methods run: r²SCAN, r²SCAN+SOC) used 13 vCPU-minutes.", "A calculation may also rest on runs that weren't added for it."]}}